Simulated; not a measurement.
{"formula": "Hf2VB6", "space_group": "P6/mmm", "property": "Bader charges", "method": {"name": "r²SCAN, with Bader's analysis of the density", "program": "our DFT code", "known_error": "In our tests on over 100 crystals, our DFT code's and VASP's mean charges of an element differed by 0.01 e in the median, and by about 0.3 e at most, in perchlorates, where our DFT code's match a calculation with all the electrons."}, "notes": ["A Bader charge is not an oxidation state: in a salt it's usually smaller, and in an alloy it also counts how the atoms share the space.", "Our own script averages the atoms' charges, and gives any maximum of the density on a bond between two like atoms of a non-metal or metalloid to those atoms.", "Electrons between the atoms, as in an electride, count as an atom's unless the density has a maximum there.", "The values leave out spin–orbit coupling.", "The remaining notes are on the crystal's structure and ground state.", "r²SCAN can give a metal moments that are too large, or that the real one lacks, and can choose the wrong order."], "values": {"mean_charges_e": {"Hf": 1.7, "V": 1.27, "B": -0.78}, "mean_basin_volumes_Å3": {"Hf": 11.2, "V": 9.2, "B": 8.7}}, "structure": {"cell": {"a": 5.331, "c": 3.407}, "sites": [["Hf", "2c", "1/3", "2/3", 0], ["V", "1a", 0, 0, 0], ["B", "6k", 0.3278, 0, 0.5]], "relaxed_in": "r²SCAN", "starting_structure": "a guess, made by putting other elements into a known structure and scaling its cell"}, "ground_state": {"method": "r²SCAN", "program": "our DFT code", "energy_above_hull_meV_per_atom": 57, "magnetic_order": "antiferromagnetic"}, "run_times": {"this_property": ["Our DFT code, r²SCAN single point with Bader charges (36 atoms, 540 k-points, spin-polarised): 3.6 min on 16 vCPUs (AMD EPYC)."]}}